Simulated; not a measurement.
{"property": "local vibrational modes of a defect", "host": "diamond", "formula": "C", "defect": "S on a site of C paired with an interstitial C", "symbol": "S_C–C_i", "charge": "+2", "space_group_of_the_host": "Fd-3m", "series": ["Local modes of an interstitial C paired with another defect, in diamond", "Local modes of S_C–C_i in diamond, by charge", "Local modes of S_C–C_i(+2) across hosts"], "method": "Every value is calculated by DFT, and not measured, in the plane-wave PAW program VASP 6.6.1, and is in the meta-GGA r²SCAN unless it's under another method's name. The cell has 96 sites, on the lattice of r²SCAN in our DFT code, with one mean-value k-point, a cutoff of 500 eV and the PAW files C_GW_new and S_GW. Its charge has a uniform background, and its forces no correction for that. Each run began with a rough one in PBEsol, from neutral atoms, whose mismatch in charge can set off a BRMIX warning there. The form and spin that it starts from were the lowest at this charge in HSE06, in a search of many sites, shapes and spins in our DFT code, on an earlier build, and in further relaxations that bettered it, in which this charge is stable for some Fermi levels. That leaves out states whose carrier spreads into the host's bands. Such a search misses a lower form in about 4% of cases. r²SCAN relaxed that start, and moved the light atom (C#1) by ±0.02 Å along three axes. The other force constants began as the perfect supercell's in r²SCAN, with guessed springs for new bonds. Those that a local mode needs were then calculated, by further moves along it, until at least 95% of it lay along calculated moves. That analysis is by our own code. To compare methods, the screened hybrid HSE06 and the GGAs PBEsol and RPBE were each set to relax the defect in that cell, and to move it there along the highest of those modes, up to three (only the highest of a degenerate set), allowing for a small change in their shape. All keep that one lattice. Each method's own would change its values. There is no dispersion term, spin–orbit coupling, temperature or zero-point expansion of the lattice.", "lab_check": "For modes of heavier atoms, r²SCAN passed a check against 45 measured lines in semiconductors, with none in an oxide. It found no mode for one. Its harmonic values of the rest were 2.0% off on average and 9% at worst, and its changes between defects in one host were 8% off, with the right sign in 269 of the 270 that were over 3%. HSE06 was about 2% off, and PBEsol and RPBE 3 to 4% too low. Over both H and heavier atoms, 45 isotope shifts were 4.6% off. Most of the measured lines were read in abstracts, reviews and tables, and no mode in a gap of the host's bands was among them.", "known_error": "In 95 defects in oxides, nitrides and other crystals with wide gaps, a cell of about twice this size changed local modes by 0.5% on average and 2.6% at most, but for one that relaxed otherwise. A 2×2×2 k-mesh changed those of about 120 defects by 0.2% on average and 3% at most. Harder PAW files at 950 eV changed 115 defects' modes by 0.5% on average and 7% at most. Moving every atom changed three defects' by at most 0.2%. A mode near a band's edge can count as local in one cell and not in another, and one can be missed if it's weakly localised, above all in a gap, or if it lies mostly on a displaced neighbour. Under 1,000 cm⁻¹ HSE06's values, which come from its forces, are now and then rough. ", "definitions": "A local mode here lies outside the perfect crystal's phonon bands (over 1% above their top, or in a gap and 2.5% clear of them), and has at least 30% of its kinetic energy on the light atoms and their neighbours. The defect's other atoms may have modes of their own, which are given apart, and only where they were calculated and lie over 2% above the bands. The point group is that of the atoms within about 3 Å of the defect, to 0.05 Å. Modes that it makes degenerate are given as one, at their mean, since the cell's shape and its k-points can split them, and can lower the point group too. Wavenumbers are harmonic unless they're called anharmonic, and are for each element's commonest isotope. Whether a mode shows in infrared absorption or Raman scattering isn't calculated. A light atom's force constants and own wavenumbers are with every other atom held, along its three principal axes, and aren't lines of a spectrum. Its quartiles are those of the wavenumbers among which its kinetic energy along that axis is shared once all atoms move. Inside the host's bands these are rough, since they rest mostly on the perfect crystal's force constants, and are no sharp lines. A small v is a vacancy.", "structure_in_r²SCAN": {"shape": "One S lies 0.31 Å from a 4-fold site of C, with 5 C at 1.72 to 1.92 Å. One C lies 0.71 Å from a 4-fold site of C, with 3 C at 1.32 to 1.49 Å and 1 S at 1.92 Å. Those two atoms are 1.92 Å apart. Of the host's other atoms, these have drawn apart: C–C from 1.54 to 2.15 Å and C–C from 1.54 to 2.23 Å.", "point_group": "C1, but within 0.15 Å of Cs", "atoms_Å": {"C#1": "0.000 0.000 0.000", "C#2": "0.240 -1.247 -0.349", "C#3": "1.173 0.502 0.666", "C#4": "-0.730 0.462 -1.214", "S#5": "-1.333 -0.530 1.273", "C#6": "-1.631 1.320 -0.354", "C#7": "-2.493 2.142 -1.223", "C#8": "0.289 1.337 1.567", "C#9": "1.174 -1.656 -1.264", "C#10": "-0.644 -1.931 0.496", "C#11": "1.151 2.156 2.423"}, "largest_force_left_eV/Å": 0.004}, "electrons_in_r²SCAN": {"net_spin_μB": 0, "least_gap_within_one_spin_at_the_k_point_eV": 1.5, "energies_of_other_net_spins_above_it_unrelaxed_eV": {"2 μB": 1.46}}, "top_of_the_host's_phonon_bands_in_r²SCAN": "1349 cm⁻¹, from the force constants of a perfect cell of 216 sites.", "local_modes": [{"r²SCAN_wavenumber_cm⁻¹": 1826, "degeneracy": 1, "lies": "35% above the host's phonon bands", "motion": "It mainly stretches C#2–C#1.", "shares_of_its_kinetic_energy": {"C#2": 0.51, "C#1": 0.4, "C#9": 0.07}, "moves_for_a_longest_of_1": {"C#1": "-0.06 0.85 0.26", "C#2": "0.39 -0.79 -0.47", "C#3": "-0.04 -0.05 -0.02", "C#4": "-0.04 -0.02 -0.05", "C#6": "0.04 -0.03 0.03", "C#8": "-0.03 -0.04 -0.05", "C#9": "-0.25 0.08 0.27", "C#10": "-0.09 -0.08 0.07"}, "changes_of_bonds_with_those_moves": {"C#1–C#2": 1.83, "C#1–C#3": -0.43}, "direction_of_C#1's_move": "18° from a ⟨100⟩ direction", "isotopes_in_r²SCAN": [{"change": "¹³C in place of ¹²C at C#1", "wavenumber_cm⁻¹": 1800, "shift_cm⁻¹": -26.8}, {"change": "¹³C in place of ¹²C at C#2", "wavenumber_cm⁻¹": 1791, "shift_cm⁻¹": -35.3}], "by_method_cm⁻¹": {"r²SCAN": 1826, "HSE06": 1836, "PBEsol": 1795, "RPBE": 1802}, "methods'_range_as_%_of_their_mean": 2.2}, {"r²SCAN_wavenumber_cm⁻¹": 1593, "degeneracy": 1, "lies": "18% above the host's phonon bands", "shares_of_its_kinetic_energy": {"C#2": 0.46, "C#9": 0.24, "C#10": 0.13, "C#1": 0.13}, "moves_for_a_longest_of_1": {"C#1": "0.04 0.50 0.17", "C#2": "-0.66 -0.50 0.56", "C#3": "-0.10 -0.03 -0.01", "C#6": "0.04 -0.03 0.02", "C#8": "-0.01 -0.05 -0.06", "C#9": "0.52 -0.09 -0.51", "C#10": "0.39 0.28 -0.23"}, "changes_of_bonds_with_those_moves": {"C#1–C#2": 0.71, "C#1–C#3": -0.39}, "isotopes_in_r²SCAN": [{"change": "¹³C in place of ¹²C at C#1", "wavenumber_cm⁻¹": 1585, "shift_cm⁻¹": -8.7}], "by_method_cm⁻¹": {"r²SCAN": 1593, "HSE06": 1605, "PBEsol": 1573, "RPBE": 1576}, "methods'_range_as_%_of_their_mean": 2.0}, {"r²SCAN_wavenumber_cm⁻¹": 1405, "degeneracy": 1, "lies": "4% above the host's phonon bands", "motion": "It mainly stretches C#3–C#1.", "shares_of_its_kinetic_energy": {"C#3": 0.28, "C#1": 0.15, "C#6": 0.08, "C#8": 0.07, "C#7": 0.07, "C#11": 0.06, "C#10": 0.04}, "moves_for_a_longest_of_1": {"C#1": "-0.63 -0.11 -0.36", "C#2": "-0.06 -0.21 -0.02", "C#3": "0.80 0.55 0.23", "C#4": "0.05 -0.02 0.22", "C#6": "0.32 -0.40 0.21", "C#7": "-0.31 0.33 -0.21", "C#8": "-0.30 -0.36 -0.20", "C#10": "-0.13 0.12 -0.32", "C#11": "0.34 0.27 0.19"}, "changes_of_bonds_with_those_moves": {"C#1–C#2": 0.11, "C#1–C#3": 1.67, "C#1–C#4": -0.78, "C#1–S#5": -0.24}, "isotopes_in_r²SCAN": [{"change": "¹³C in place of ¹²C at C#1", "wavenumber_cm⁻¹": 1396, "shift_cm⁻¹": -9.2}, {"change": "¹³C in place of ¹²C at C#3", "wavenumber_cm⁻¹": 1389, "shift_cm⁻¹": -15.9}], "by_method_cm⁻¹": {"r²SCAN": 1405, "HSE06": 1423, "PBEsol": 1380, "RPBE": 1385}, "methods'_range_as_%_of_their_mean": 3.1}], "modes_above_the_bands_on_the_defect's_other_atoms": [{"r²SCAN_wavenumber_cm⁻¹": 1423, "atom_with_the_largest_share": "C (38%), 2.1 Å from the nearest light atom, with C at 1.40 Å, C at 1.44 Å, C at 1.49 Å and S at 1.74 Å"}, {"r²SCAN_wavenumber_cm⁻¹": 1408, "atom_with_the_largest_share": "C (32%), 3.4 Å from the nearest light atom, with C at 1.47 Å, C at 1.51 Å, C at 1.54 Å and C at 1.54 Å"}], "light_atoms_in_r²SCAN": [{"atom": "C#1", "neighbours_Å": {"C#2": 1.317, "C#3": 1.439, "C#4": 1.49, "S#5": 1.918}, "principal_axes": [{"axis": "0.01 0.96 0.27", "force_constant_eV/Å²": 89.8, "own_wavenumber_cm⁻¹": 1426, "quartiles_cm⁻¹": [780, 1590, 1830]}, {"axis": "0.85 -0.15 0.50", "force_constant_eV/Å²": 45.0, "own_wavenumber_cm⁻¹": 1010, "quartiles_cm⁻¹": [570, 960, 1320]}, {"axis": "0.52 0.23 -0.82", "force_constant_eV/Å²": 32.0, "own_wavenumber_cm⁻¹": 851, "quartiles_cm⁻¹": [700, 860, 940]}]}], "bonds_by_method_Å": {"C#1–C#2": {"r²SCAN": 1.317, "HSE06": 1.319, "PBEsol": 1.325, "RPBE": 1.325}}, "host_crystal": {"primitive_cell_Å": ["0.0000 1.7799 -1.7799", "-1.7799 -1.7799 0.0000", "0.0000 1.7799 1.7799"], "supercell_matrices": {"96 sites": [[2, 4, 4], [0, 4, 1], [-2, 0, 3]]}}, "run_times": ["r²SCAN relaxation, force constants and local modes, in VASP, in the small cell (97 atoms): 1,676 s on 16 vCPUs (AMD EPYC).", "HSE06 relaxation and displacements, in VASP, in the small cell (97 atoms): 1,401 s on 16 vCPUs (AMD EPYC).", "PBEsol relaxation and displacements, in VASP, in the small cell (97 atoms): 404 s on 16 vCPUs (Intel Xeon).", "RPBE relaxation and displacements, in VASP, in the small cell (97 atoms): 178 s on 16 vCPUs (Intel Xeon).", "r²SCAN single point at another spin, in VASP, in the small cell (97 atoms): 110 s on 16 vCPUs (AMD EPYC)."]}